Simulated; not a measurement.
{"property": "binding of a point defect to a dislocation", "host": "Pt", "host_structure": "fcc", "dislocation": "1/2⟨110⟩ edge dislocation", "burgers_vector": "1/2⟨110⟩, 2.77 Å long", "line": "⟨112⟩", "glide_plane": "{111}", "defect": "Ru in place of Pt", "series": ["Substitutes for Pt, and its vacancy, at the 1/2⟨110⟩ edge dislocation in Pt, by defect", "Ru in place of Pt at the dislocations of Pt, by dislocation", "Substitutional Ru at the 1/2⟨110⟩ edge dislocation in fcc elements, by host"], "definition": "The defect's energy in the perfect crystal less that at its best place found at the core, each over the same cell without it, so that a positive value means attraction. The defect is defined by the atoms added and removed, and may take any shape.", "cell": "A periodic cell of 744 atoms, 9.6 Å long along the line, has two straight dislocations of opposite sign. Each lies 25 Å from the nearest other, and the cell was strained to cancel its mean normal stresses across the line, which leaves shear stresses of up to 0.5 GPa. Like dislocations repeat every 43 Å on a glide plane, which makes a split or spread core narrower than a lone one. One dislocation takes the defect.", "method": "Plane-wave PAW DFT in our DFT code, at 0 K, with no vibrations or spin–orbit coupling. Every run has a cutoff of 330 eV (the middle of its fade, and below the program's default for many elements), with our DFT code's larger frozen core for Pt, and Gaussian smearing of 0.25 eV. PBEsol relaxed the structures, at its own lattice. The values in r²SCAN and RPBE are single points on those, scaled to each one's own volume. Each supercell's energy follows our DFT code's search for lower electronic states, magnetic ones included. The reference is a perfect supercell of 288 atoms with the same length along the line. Forces are under 0.02 eV/Å, with the atoms over 11 Å across the line from the defect held, on a 1×1×2 k-mesh that is shifted by a quarter step. Half-shifted meshes of 2×2×7 and 3×3×7 in the two cells, run from the same moments with no new search, change PBEsol's binding by +0.02 eV, which is added to each method's value. They also decide between places within 0.08 eV.", "search": "At the core the learned potential PET-MAD made 47 relaxations, from unlike sites and from random leaps. DFT relaxed 5 structures: the lowest of those and some sites picked for their strain or bonding. The perfect crystal was searched likewise, with 1 in DFT.", "known_errors": "This kind of calculation narrowly missed its check against measurements. r²SCAN gave 9 of 13 bindings within a factor of 1.5 (median error 18%), while H in Al, N in Fe, O in Ta and Ag in Al were 36 to 70% too weak. Differences between like cases had 13 of 16 signs right, but a median error of 53%, where 50% was allowed. That covers only the hosts Al, Fe, Ni, Cu, Ag, Ta and W. In a test with embedded-atom potentials, this cell bound a vacancy 16% more strongly in Al and 26% more strongly in Cu than a cell over twice as wide. In 5 DFT repeats, a line at least half as long again changed the binding by 0.015 eV (3%) on average. In 11 random cases, a search twice as wide and from another seed changed none by over 0.03 eV (3%). On nine bindings in Al, Cu, Mo and W, eight of them in smaller cells, r²SCAN in VASP differed by 0.012 eV (2%) on average, and by at most 0.035 eV (9%). On 27 in Al, Nb and Ta it differed by 0.029 eV (4%) on average, and most for Fe, whose moments differed too: by 0.12 eV (14%) in Ta, and by 0.23 eV in Nb, where our DFT code found no binding. In 58 tests of r²SCAN, PBEsol and RPBE on small cells, these settings gave forces within 0.5% of those at 600 eV with the default cores.", "doubts": ["Some of these results are doubtful; see the notes after them."], "binding_energy_eV": {"PBEsol": -0.07, "r²SCAN": -0.1, "RPBE": -0.05}, "agreement": "All find repulsion. They span 0.05 eV, or 68% of their mean size.", "by_place": {"about": "PBEsol's binding at each unlike place that it relaxed, on the relaxations' mesh, plus the finer meshes' change of the best place's binding. So the other rows can be 0.1 eV off.", "columns": ["x from the core's middle (Å)", "y", "the clean site's volume (% over the crystal's)", "nearest atoms", "binding (eV)"], "rows": [[-3.1, -1.0, -1.6, "11 Pt at 2.59–2.76 Å", -0.07], [7.8, -12.2, -0.1, "12 Pt at 2.73–2.76 Å", -0.01, "between the dislocations"], [2.2, -1.0, -1.5, "11 Pt at 2.59–2.78 Å", -0.07], [3.5, -1.0, -1.5, "11 Pt at 2.59–2.76 Å", -0.07], [-0.5, 1.3, 8.3, "12 Pt at 2.64–3.03 Å", -0.25]]}, "structures_in_PBEsol": {"about": "Of the main states. Atoms are given in Å from the guest, with z along the line, and at the core y normal to {111}. The crystal's nearest neighbours are 2.77 Å apart. A Löwdin charge depends on its basis, and suits only a comparison of the two places.", "clean_core": {"atoms_unlike_the_crystal's_by_common_neighbour_analysis_in_4.80_ang_of_line": {"hcp": 6, "other": 8}}, "at_the_core": {"ang_from_the_core's_middle": 3.2, "side": "the extra half-plane's (compressed)", "clean_site's_Voronoi_volume_percent_over_the_crystal's": -1.6, "nearest_atoms": "11 Pt at 2.59–2.76 Å", "ang_off_its_site": 0.06, "host_atoms_that_moved_over_0.3_bonds": 0, "Lowdin_charge_e": 0.11, "moment_added_to_the_cell_muB": 0.0, "atoms": ["Ru 0.00 0.00 0.00", "Pt 2.59 0.07 -0.07", "Pt -2.60 0.20 0.07", "Pt -0.57 2.34 1.11", "Pt 1.31 0.06 2.32", "Pt -1.30 0.12 -2.34", "Pt -1.42 -2.15 -0.74", "Pt 1.26 -2.26 -0.76", "Pt 0.94 2.30 -1.14", "Pt -1.29 0.10 2.41", "Pt 1.30 0.02 -2.42", "Pt -0.08 -2.23 1.63", "Pt -2.10 2.46 -1.35", "Pt 2.57 2.35 1.32", "Pt 2.62 -2.29 1.62", "Pt -2.78 -2.13 1.67", "Pt -0.09 -2.25 -3.16"]}, "in_the_perfect_crystal": {"nearest_atoms": "12 Pt at 2.74 Å", "ang_off_its_site": 0.0, "host_atoms_that_moved_over_0.3_bonds": 0, "Lowdin_charge_e": 0.12, "moment_added_to_the_cell_muB": 0.0, "atoms": ["Ru 0.00 0.00 0.00", "Pt 0.00 -2.24 1.58", "Pt -1.37 -2.23 -0.80", "Pt 1.37 -2.23 -0.80", "Pt 2.74 0.00 0.00", "Pt 1.37 2.24 0.79", "Pt 0.00 2.24 -1.58", "Pt -2.74 0.00 0.00", "Pt 1.37 0.00 2.38", "Pt -1.37 0.00 2.37", "Pt -1.37 2.24 0.79", "Pt 1.37 0.00 -2.38", "Pt -1.37 0.00 -2.38", "Pt -2.78 -2.27 1.60", "Pt 2.78 -2.26 1.60", "Pt -2.78 2.27 -1.60", "Pt 2.78 2.27 -1.60", "Pt 0.00 2.27 3.21", "Pt 0.00 -2.26 -3.21"]}}, "notes_on_the_results": {"doubts": ["The defect's moment at the core is 2.3 μB in r²SCAN, but its structure was relaxed with 0.0.", "The defect's moment in the perfect crystal is 5.7 μB in r²SCAN, but its structure was relaxed with 0.0.", "The defect is hardly bound or is repelled, so the value is only that of the best place tried, 3 Å from the core's middle, and would tend to zero farther out."]}, "run_times": ["PBEsol relaxation of the host alone in the dipole's cell, with a search for lower electronic states, in our DFT code (744 atoms): 290 s on one H100.", "a search of a defect's sites and shapes, with the learned potential PET-MAD, 2 runs (288 to 744 atoms): 100 to 177 s each on 16 vCPUs (Intel Xeon).", "PBEsol relaxation of the defect in the dipole's cell, with a search for lower electronic states, in our DFT code, 5 runs (744 atoms): 261 to 286 s each on one H100.", "PBEsol single point of the host alone in the dipole's cell, on a finer mesh, in our DFT code (744 atoms): 273 s on one H100.", "PBEsol single point of the defect in the dipole's cell, on a finer mesh, in our DFT code, 3 runs (744 atoms): 268 to 271 s each on one H100.", "r²SCAN single point of the defect in the dipole's cell, with a search for lower electronic states, in our DFT code (744 atoms): 453 s on one H100.", "r²SCAN single point of the host alone in the dipole's cell, with a search for lower electronic states, in our DFT code (744 atoms): 395 s on one H100.", "RPBE single point of the defect in the dipole's cell, with a search for lower electronic states, in our DFT code (744 atoms): 254 s on one H100.", "RPBE single point of the host alone in the dipole's cell, with a search for lower electronic states, in our DFT code (744 atoms): 213 s on one H100.", "PBEsol relaxation of the host alone in the perfect supercell, with a search for lower electronic states, in our DFT code (288 atoms): 32 s on one H100.", "PBEsol relaxation of the defect in the perfect supercell, with a search for lower electronic states, in our DFT code (288 atoms): 35 s on one H100.", "PBEsol single point of the host alone in the perfect supercell, on a finer mesh, in our DFT code (288 atoms): 36 s on one H100.", "PBEsol single point of the defect in the perfect supercell, on a finer mesh, in our DFT code (288 atoms): 33 s on one H100.", "r²SCAN single point of the defect in the perfect supercell, with a search for lower electronic states, in our DFT code (288 atoms): 60 s on one H100.", "r²SCAN single point of the host alone in the perfect supercell, with a search for lower electronic states, in our DFT code (288 atoms): 52 s on one H100.", "RPBE single point of the defect in the perfect supercell, with a search for lower electronic states, in our DFT code (288 atoms): 36 s on one H100.", "RPBE single point of the host alone in the perfect supercell, with a search for lower electronic states, in our DFT code (288 atoms): 32 s on one H100."]}